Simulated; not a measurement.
{"material": "P4/nmm PrOCl(001) on I4/mmm Ca₂ZnN₂(001)", "family": "junctions of semiconductors and insulators", "design": {"substrate": "Ca2ZnN2", "film": "PrOCl", "fit": 1}, "method": "One abrupt interface between two stoichiometric slabs in vacuum, at 0 K, with the film strained to the substrate. Indices are on the axes of each space group's standard setting. Each crystal was relaxed beforehand in r²SCAN+rVV10 in VASP. The learned potential PET-MAD ranked its faces and endings, and with D3 chose the arrangement, and but for magnetic metals and some other magnets set the film's thinning and inner displacements and each slab's far face, which DFT holds as they are. r²SCAN+rVV10 in our DFT code (PAW, 480 eV, dipole correction) relaxed up to 6 Å on each side of the interface, and the same atoms of each slab alone, for up to three pairs of endings. The values are those of the pair with the highest work of separation less the cost of its two cuts, which is the potential's less what the bare slabs gain in DFT. Band edges are those of the unstrained bulk crystals in HSE06, plus any spin–orbit shift from r²SCAN in VASP, lined up by the atoms' potentials in each slab's middle, and followed to the interface along any field there.", "check_against_measurements": {"summary": "The valence offsets were compared with published measurements on 103 pairs, whatever face was measured, and the conduction offsets on 40, many of them derived from measured gaps. They were 0.91 and 0.93 eV off (root mean square). Half of the valence offsets were within 0.38 eV, but 19 missed by over 1 eV, and the worst by 3.9 eV. Sorted afterwards, those with a face that is said to be made neutral by a partly filled plane, or with a warning of a field, did no better than predicting no change, and those with a gap of over 6 eV were about 1.2 eV off. The work and the dipole are unchecked. About a fifth of the library was added after this comparison: most of its magnets, ordered alloys and semimetals, every crystal of over 24 atoms, and those with Pr, Nd or a noble gas.", "properties": {"valence offset": {"bar": "missed, with a mean error in a change of 0.92 eV, against a bar of 0.35 and 1.76 for predicting no change", "least_change_taken_as_resolved": "0.95 eV"}, "conduction offset": {"bar": "missed, with a mean error in a change of 0.70 eV, against a bar of 0.35 and 1.42 for predicting no change", "least_change_taken_as_resolved": "0.95 eV"}}}, "known_limit": "Our DFT code often warns that a k-mesh, which is shifted off Γ, lacks the crystal's symmetry. For 107 bulk crystals with that warning, the HSE06 gaps were within 0.1 eV of VASP's. Its effect on the slabs is untested.", "warnings": ["The 4f electrons of Pr are held in the core, as for a trivalent atom, by pslibrary's PAW files with an added f projector that was set by agreement with VASP.", "In real PrOCl, 4f levels can lie inside this gap, which may then be narrower by over 1 eV, with a higher valence edge, and neither code has them.", "Nothing tests how far the two crystals would react in time, or whether this interface could be grown. Other faces, endings or oxygen contents can give very different values."], "substrate": {"formula": "Ca2ZnN2", "space_group": "I4/mmm", "lattice_lengths_A": [3.563, 3.563, 12.53], "face": "(001)", "cells_in_the_ending": 1, "outer_planes_before_relaxing": "CaN, Zn at 2.0 Å", "on_the_relaxed_bare_face": "each element's outermost atom lies at a depth of 0.0 Å for Ca, 0.2 Å for N and 2.0 Å for Zn", "hse06_gap_eV": 1.6, "r2scan_rvv10_gap_without_spin_orbit_coupling_eV": 0.94, "spin_orbit_coupling_included": true, "bare_ionisation_energy_eV": 2.53, "bare_electron_affinity_eV": 0.93}, "film": {"formula": "PrOCl", "space_group": "P4/nmm", "lattice_lengths_A": [4.068, 4.068, 6.804], "face": "(001)", "cells_in_the_ending": 1, "outer_planes_before_relaxing": "Cl, Pr at 1.3 Å, O₂ at 2.5 Å", "on_the_relaxed_bare_face": "each element's outermost atom lies at a depth of 0.0 Å for Cl, 1.4 Å for Pr and 2.7 Å for O", "note": "The lattice lengths are the unstrained crystal's, and the bare levels the strained film's.", "hse06_gap_eV": 5.89, "r2scan_rvv10_gap_without_spin_orbit_coupling_eV": 4.99, "spin_orbit_coupling_included": true, "bare_ionisation_energy_eV": 7.97, "bare_electron_affinity_eV": 2.07}, "fit": "4 cells of PrOCl(001) on 5 of Ca₂ZnN₂(001), with [010] along [2-10], in 63.5 Å² and 172 atoms; the film is strained by −2.1% and −2.1% in the plane and +2.5% along its normal", "values": {"valence_offset_eV": -5.06, "conduction_offset_eV": -0.77, "work_of_separation_J_per_m2": 0.31, "shortest_distance_across_A": 3.07, "interface_dipole_eV": 0.37, "alignment": "staggered (type II), with the lower conduction edge in PrOCl and the higher valence edge in Ca₂ZnN₂"}, "standard_errors": {}, "definitions": {"valence_offset_eV": "The film's valence edge less the substrate's.", "conduction_offset_eV": "The film's conduction edge less the substrate's.", "work_of_separation_J_per_m2": "The energy to part the interface into two relaxed slabs, with the film still strained.", "shortest_distance_across_A": "The shortest distance between an atom of the substrate and one of the film.", "interface_dipole_eV": "How far joining raises the film's levels against the substrate's, from where a common vacuum level puts them."}, "search": ["the learned potential PET-MAD, with D3's dispersion, relaxed 32 placings, and has a work of separation of 0.48 J/m² for this one", "Ca₂ZnN₂ ends, before relaxing and in one cell of its face, in CaN, Zn at 2.0 Å", "PrOCl ends, before relaxing and in one cell of its face, in Cl, Pr at 1.3 Å, O₂ at 2.5 Å", "the potential has no spin, and was given La in place of Pr"], "other_endings": [], "bonding": "shortest distance across 3.07 Å (Cl–Ca, the film's atom first); contacts within 1.17 times their covalent radii and 0.7 Å of both atoms' shortest: Cl–Ca 6.3 per nm² at 3.07–3.12 Å", "structure": {"cell_A": [[3.563, 7.127, 0.0], [-7.127, 3.563, 0.0], [0.0, 0.0, 60.48]], "symbols": "Ca N Zn N Ca Ca N Zn N Ca Ca N Zn N Ca Ca N Zn N Ca Ca N Zn N Ca Ca N Zn N Ca Ca N Zn N Ca Ca N Zn N Ca Ca N Zn N Ca Ca N Zn N Ca Ca N Zn N Ca Ca N Zn N Ca Ca N Zn N Ca Ca N Zn N Ca Ca N Zn N Ca Ca N Zn N Ca Ca N Zn N Ca Ca N Zn N Ca Ca N Zn N Ca Ca N Zn N Ca Cl Pr O O Pr Cl Cl Pr O O Pr Cl Cl Pr O O Pr Cl Cl Pr O O Pr Cl Cl Pr O O Pr Cl Cl Pr O O Pr Cl Cl Pr O O Pr Cl Cl Pr O O Pr Cl Cl Pr O O Pr Cl Cl Pr O O Pr Cl Cl Pr O O Pr Cl Cl Pr O O Pr Cl", "substrate_atoms": 100, "positions_from_the_learned_potential_A": [[-3.56, 3.56, 7.58], [-1.78, 5.35, 7.82], [-1.78, 5.35, 9.65], [-1.78, 5.34, 11.47], [-3.56, 3.56, 11.67], [-1.78, 5.34, 13.84], [-0.0, 7.13, 14.05], [-3.56, 3.56, 15.87], [-3.56, 3.56, 17.7], [-1.78, 5.34, 17.91], [-3.56, 3.56, 20.1], [-1.78, 5.34, 20.31], [-1.78, 5.34, 22.14], [-1.78, 5.34, 23.97], [-3.56, 3.56, 24.18], [-1.78, 5.35, 26.35], [0.0, 7.13, 26.53], [-3.56, 3.57, 28.35], [-3.58, 3.56, 30.16], [-1.77, 5.35, 30.5], [-3.56, 7.13, 7.58], [-1.78, 8.91, 7.82], [-1.78, 8.91, 9.65], [-1.78, 8.91, 11.47], [-3.56, 7.13, 11.67], [-1.78, 8.91, 13.84], [-3.56, 3.56, 14.05], [-3.56, 7.13, 15.87], [-3.56, 7.13, 17.7], [-1.78, 8.91, 17.91], [-3.56, 7.13, 20.1], [-1.78, 8.91, 20.31], [-1.78, 8.91, 22.14], [-1.78, 8.91, 23.97], [-3.56, 7.13, 24.18], [-1.78, 8.91, 26.34], [-3.56, 3.57, 26.53], [-3.56, 7.1, 28.35], [-3.54, 7.09, 30.15], [-1.77, 8.89, 30.39], [-7.13, 3.56, 7.58], [-5.35, 5.35, 7.82], [-5.34, 5.35, 9.65], [-5.34, 5.34, 11.47], [-3.56, 10.69, 11.67], [-5.34, 5.34, 13.84], [-3.56, 7.13, 14.05], [-7.13, 3.56, 15.87], [-7.13, 3.56, 17.7], [-5.34, 5.34, 17.91], [-7.13, 3.56, 20.1], [-5.34, 5.34, 20.31], [-5.34, 5.34, 22.14], [-5.34, 5.34, 23.97], [-7.13, 3.56, 24.18], [-5.35, 5.34, 26.35], [-3.56, 7.13, 26.53], [3.55, 7.12, 28.34], [-3.58, 10.65, 30.15], [-5.37, 5.3, 30.49], [0.0, 3.56, 7.58], [1.78, 5.35, 7.82], [1.78, 5.35, 9.65], [1.78, 5.34, 11.47], [0.0, 3.56, 11.67], [1.78, 5.34, 13.84], [3.56, 7.13, 14.05], [0.0, 3.56, 15.87], [0.0, 3.56, 17.7], [1.78, 5.34, 17.91], [0.0, 3.56, 20.1], [1.78, 5.34, 20.31], [1.78, 5.34, 22.14], [1.78, 5.34, 23.97], [0.0, 3.56, 24.18], [1.78, 5.34, 26.35], [-0.0, 0.0, 26.52], [-0.0, 3.55, 28.41], [-0.0, 3.54, 30.24], [1.81, 5.3, 30.49], [0.0, 7.13, 7.58], [-1.78, 1.78, 7.82], [-1.78, 1.78, 9.65], [-1.78, 1.78, 11.47], [0.0, 7.13, 11.67], [-1.78, 1.78, 13.84], [-0.0, 3.56, 14.05], [0.0, 7.13, 15.87], [0.0, 7.13, 17.7], [-1.78, 1.78, 17.91], [0.0, 7.13, 20.1], [-1.78, 1.78, 20.31], [-1.78, 1.78, 22.14], [-1.78, 1.78, 23.97], [0.0, 7.13, 24.18], [-1.78, 1.78, 26.35], [-0.0, 3.57, 26.58], [0.02, 7.12, 28.35], [0.03, 7.12, 30.16], [-1.8, 1.78, 30.5], [-1.89, 8.88, 52.9], [-6.35, 4.43, 51.45], [-3.67, 9.77, 50.18], [-4.56, 3.54, 50.18], [-1.89, 8.88, 48.92], [-6.35, 4.42, 47.53], [-1.89, 8.88, 45.75], [-6.35, 4.42, 44.39], [-3.67, 9.77, 43.15], [-4.57, 3.53, 43.15], [-1.89, 8.88, 41.91], [-6.35, 4.42, 40.55], [-1.89, 8.88, 38.77], [-6.34, 4.43, 37.43], [-3.67, 9.77, 36.14], [-4.56, 3.53, 36.14], [-1.89, 8.88, 34.93], [-6.25, 4.47, 33.37], [-3.67, 5.32, 52.9], [-4.56, 7.99, 51.45], [-5.45, 6.21, 50.18], [-2.78, 7.1, 50.18], [-3.67, 5.32, 48.92], [-4.56, 7.99, 47.53], [-3.67, 5.31, 45.75], [-4.57, 7.99, 44.39], [-5.46, 6.21, 43.15], [-2.78, 7.1, 43.15], [-3.67, 5.32, 41.91], [-4.56, 7.99, 40.55], [-3.67, 5.31, 38.77], [-4.57, 7.99, 37.43], [-5.45, 6.21, 36.13], [-2.78, 7.1, 36.14], [-3.67, 5.32, 34.91], [-4.61, 8.08, 33.37], [1.67, 7.1, 52.9], [-2.78, 2.64, 51.45], [-0.11, 7.99, 50.18], [-1.0, 1.75, 50.18], [1.67, 7.1, 48.92], [-2.78, 2.64, 47.53], [1.67, 7.1, 45.75], [-2.78, 2.64, 44.39], [-0.11, 7.99, 43.15], [-1.0, 1.75, 43.15], [1.67, 7.1, 41.91], [-2.78, 2.64, 40.55], [1.67, 7.1, 38.77], [-2.77, 2.64, 37.43], [-0.11, 7.98, 36.14], [-0.99, 1.75, 36.13], [1.67, 7.1, 34.91], [-2.73, 2.55, 33.37], [-0.11, 3.54, 52.9], [-1.0, 6.21, 51.45], [-1.89, 4.43, 50.18], [0.78, 5.32, 50.18], [-0.11, 3.54, 48.92], [-1.0, 6.21, 47.53], [-0.11, 3.53, 45.75], [-1.0, 6.21, 44.39], [-1.89, 4.42, 43.15], [0.78, 5.32, 43.15], [-0.11, 3.53, 41.91], [-1.0, 6.21, 40.55], [-0.11, 3.53, 38.77], [-1.0, 6.2, 37.43], [-1.89, 4.42, 36.13], [0.78, 5.32, 36.13], [-0.11, 3.54, 34.88], [-1.09, 6.16, 33.37]], "relaxed_positions_A": [[-3.56, 3.56, 7.58], [-1.78, 5.35, 7.82], [-1.78, 5.35, 9.65], [-1.78, 5.34, 11.47], [-3.56, 3.56, 11.67], [-1.78, 5.34, 13.84], [0.0, 7.13, 14.05], [-3.56, 3.56, 15.87], [-3.56, 3.56, 17.7], [-1.78, 5.34, 17.91], [-3.56, 3.56, 20.1], [-1.78, 5.34, 20.31], [-1.78, 5.34, 22.14], [-1.78, 5.34, 23.97], [-3.56, 3.56, 24.18], [-1.78, 5.35, 26.36], [0.0, 7.13, 26.56], [-3.57, 3.6, 28.38], [-3.59, 3.57, 30.2], [-1.77, 5.38, 30.46], [-3.56, 7.13, 7.58], [-1.78, 8.91, 7.82], [-1.78, 8.91, 9.65], [-1.78, 8.91, 11.47], [-3.56, 7.13, 11.67], [-1.78, 8.91, 13.84], [-3.56, 3.56, 14.05], [-3.56, 7.13, 15.87], [-3.56, 7.13, 17.7], [-1.78, 8.91, 17.91], [-3.56, 7.13, 20.1], [-1.78, 8.91, 20.31], [-1.78, 8.91, 22.14], [-1.78, 8.91, 23.97], [-3.56, 7.13, 24.18], [-1.78, 8.91, 26.35], [-3.56, 3.57, 26.56], [-3.57, 7.09, 28.38], [-3.56, 7.12, 30.2], [-1.79, 8.91, 30.33], [-7.13, 3.56, 7.58], [-5.35, 5.35, 7.82], [-5.34, 5.35, 9.65], [-5.34, 5.34, 11.47], [-3.56, 10.69, 11.67], [-5.34, 5.34, 13.84], [-3.56, 7.13, 14.05], [-7.13, 3.56, 15.87], [-7.13, 3.56, 17.7], [-5.34, 5.34, 17.91], [-7.13, 3.56, 20.1], [-5.34, 5.34, 20.31], [-5.34, 5.34, 22.14], [-5.34, 5.34, 23.97], [-7.13, 3.56, 24.18], [-5.35, 5.34, 26.36], [-3.56, 7.12, 26.56], [3.52, 7.12, 28.38], [-3.59, 10.67, 30.2], [-5.39, 5.31, 30.45], [0.0, 3.56, 7.58], [1.78, 5.35, 7.82], [1.78, 5.35, 9.65], [1.78, 5.34, 11.47], [0.0, 3.56, 11.67], [1.78, 5.34, 13.84], [3.56, 7.13, 14.05], [0.0, 3.56, 15.87], [0.0, 3.56, 17.7], [1.78, 5.34, 17.91], [0.0, 3.56, 20.1], [1.78, 5.34, 20.31], [1.78, 5.34, 22.14], [1.78, 5.34, 23.97], [0.0, 3.56, 24.18], [1.78, 5.34, 26.36], [-0.0, -0.0, 26.56], [-0.01, 3.56, 28.43], [-0.01, 3.56, 30.27], [1.8, 5.31, 30.45], [0.0, 7.13, 7.58], [-1.78, 1.78, 7.82], [-1.78, 1.78, 9.65], [-1.78, 1.78, 11.47], [0.0, 7.13, 11.67], [-1.78, 1.78, 13.84], [0.0, 3.56, 14.05], [0.0, 7.13, 15.87], [0.0, 7.13, 17.7], [-1.78, 1.78, 17.91], [0.0, 7.13, 20.1], [-1.78, 1.78, 20.31], [-1.78, 1.78, 22.14], [-1.78, 1.78, 23.97], [0.0, 7.13, 24.18], [-1.79, 1.78, 26.36], [-0.0, 3.56, 26.61], [0.03, 7.13, 28.38], [0.0, 7.14, 30.2], [-1.82, 1.81, 30.45], [-1.87, 8.88, 52.73], [-6.33, 4.43, 51.27], [-3.65, 9.78, 50.01], [-4.55, 3.54, 50.01], [-1.88, 8.89, 48.75], [-6.33, 4.43, 47.35], [-1.87, 8.88, 45.57], [-6.33, 4.43, 44.21], [-3.66, 9.77, 42.98], [-4.55, 3.54, 42.97], [-1.88, 8.88, 41.73], [-6.33, 4.43, 40.38], [-1.87, 8.88, 38.6], [-6.32, 4.44, 37.24], [-3.65, 9.78, 36.0], [-4.54, 3.53, 36.0], [-1.87, 8.88, 34.78], [-6.22, 4.48, 33.35], [-3.66, 5.32, 52.73], [-4.55, 7.99, 51.27], [-5.43, 6.21, 50.01], [-2.76, 7.1, 50.01], [-3.66, 5.32, 48.75], [-4.55, 7.99, 47.35], [-3.66, 5.32, 45.57], [-4.55, 7.99, 44.21], [-5.44, 6.21, 42.98], [-2.77, 7.1, 42.97], [-3.66, 5.32, 41.73], [-4.55, 7.99, 40.38], [-3.66, 5.32, 38.6], [-4.55, 8.0, 37.24], [-5.43, 6.22, 36.0], [-2.77, 7.11, 36.0], [-3.65, 5.32, 34.77], [-4.59, 8.1, 33.35], [1.69, 7.1, 52.73], [-2.77, 2.65, 51.27], [-0.09, 7.99, 50.01], [-0.98, 1.76, 50.01], [1.69, 7.1, 48.75], [-2.77, 2.65, 47.35], [1.69, 7.1, 45.57], [-2.77, 2.65, 44.21], [-0.09, 7.99, 42.98], [-0.99, 1.76, 42.97], [1.69, 7.1, 41.73], [-2.77, 2.65, 40.38], [1.69, 7.1, 38.6], [-2.76, 2.64, 37.24], [-0.1, 7.98, 36.0], [-0.97, 1.75, 36.0], [1.69, 7.1, 34.77], [-2.71, 2.54, 33.35], [-0.09, 3.54, 52.73], [-0.98, 6.21, 51.27], [-1.87, 4.43, 50.01], [0.8, 5.32, 50.01], [-0.09, 3.54, 48.75], [-0.98, 6.21, 47.35], [-0.09, 3.54, 45.57], [-0.98, 6.21, 44.21], [-1.88, 4.43, 42.98], [0.8, 5.32, 42.97], [-0.09, 3.54, 41.73], [-0.98, 6.21, 40.38], [-0.09, 3.54, 38.6], [-0.99, 6.2, 37.24], [-1.87, 4.42, 36.0], [0.79, 5.32, 36.0], [-0.09, 3.54, 34.74], [-1.08, 6.16, 33.35]], "largest_force_eV_per_A": 0.024}, "run_times": ["structure search with the learned potential PET-MAD and D3 (172 atoms): 154 s on 16 vCPUs (AMD EPYC).", "r²SCAN+rVV10 potentials and edges of a bulk crystal in our DFT code, 2 runs (5 to 6 atoms): 6 to 7 s each on 16 vCPUs (AMD EPYC, Intel Xeon).", "HSE06 band edges of a bulk crystal in our DFT code (5 atoms): 6 s on 16 vCPUs (AMD EPYC).", "HSE06 band edges of a bulk crystal in our DFT code (6 atoms): 62 s on 16 vCPUs (AMD EPYC).", "r²SCAN+rVV10 relaxation of a slab in our DFT code, 3 runs (72 to 172 atoms): 66 to 656 s each on 16 vCPUs (AMD EPYC, Intel Xeon).", "r²SCAN+rVV10 single point of a slab in our DFT code (172 atoms): 528 s on 60 vCPUs (Intel Xeon).", "r²SCAN+rVV10 single point of a slab in our DFT code, 2 runs (72 to 100 atoms): 96 to 191 s each on 16 vCPUs (Intel Xeon)."]}